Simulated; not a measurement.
{"reaction": "GeH4 + O → GeH3 + OH", "what": "Abstraction in the gas: O takes H from Ge.", "about": "One reaction of two uncharged molecules in the gas. The first is a precursor for atomic layer or chemical vapour deposition, a fragment of one or the product of its earlier exchanges, and the other a co-reactant, etchant, by-product or radical that it may meet. Such reactions run where doses overlap, and are only analogues of those on a surface. The reaction was listed by rule, so the same pair may react faster in another way, and its molecules may never have been made. Each is taken as a monomer, though some, such as BH3 and many of Al's, dimerise. Formulas show which atoms are joined, and no multiple bonds.", "method": {"program": "PySCF 2.15.1, in Gaussian basis sets with density fitting. Elements beyond Kr have scalar-relativistic core potentials, and lighter ones no relativity.", "search": "The learned potential OrbMol-v2 searched each molecule's shapes, conformers and spins. It sought the path from random guesses with the bonds half made, and by drawing the free molecules together, and followed each saddle down on both sides. Isomers of one complex are taken to interconvert freely.", "structures": "The lowest few forms of each molecule and the lowest path's saddles were relaxed in ωB97X-D3(BJ), in def2-TZVP with def2-SVP on C and H. So were that path's intermediates, and the reactants' complex and the deepest one where the potential binds them by over 34 kJ/mol, in one whole spin. That functional also gave the harmonic vibrations (by finite differences), the dipoles, the Mayer bond orders and the Hirshfeld charges, whose free atoms are spherical, spin-restricted Hartree–Fock ones.", "energies": "Single points on those structures in def2-TZVPD, with no counterpoise correction. ωB97M-V is the main method, and each molecule has the spin that is lowest in it. Open shells are unrestricted, and so is a singlet saddle, pair's complex or molecule with a partly filled d shell, where ωB97X-D3(BJ) finds that lower. Those states were tested for stability only in that functional, from which the others start. The d⁰ molecules of Cr, Ru and Os were tested too, unless a doubt says otherwise, but are taken as open shells only where all four functionals prefer that by 8 kJ/mol or more, since exact exchange favours it. Other singlet molecules are restricted and untested. r²SCAN has no exact exchange, and usually puts barriers too low. Spin–orbit coupling is left out, but for the levels of free O, OH and halogen atoms, which are from separate first-order PBE0 runs in our DFT code.", "CCSD(T)": "On restricted Hartree–Fock orbitals with a frozen core, in def2-TZVPP, plus MP2's change on going to def2-QZVPP. It isn't extrapolated to a complete basis. Transition metals' outer s and p shells, and the d shells of Ga to Br and In to I, are correlated in these valence bases with no counterpoise correction, which overbinds their saddles and complexes (by up to 26 kJ/mol, or 39%, in a few tests in MP2).", "thermal_terms": "Ideal gases at 1 bar, of rigid rotors with unscaled harmonic vibrations, each in one conformer. The entropy of modes under about 100 cm⁻¹ is damped by Grimme's formula. All the methods share these terms.", "rates": "Transition-state theory from the free reactants over each saddle, with Eckart's tunnelling. That is in series with their meeting, as hard spheres 5 Å across, and with the products' parting, by detailed balance with such a meeting (or for a single product, with its falling apart at kT/h). They're forward rates, in the limit of high pressure, with any complex in a steady state. An error of 10 kJ/mol changes one eightfold at 300 °C. The shared entropies' error can be tenfold too, and isn't in the spread."}, "known_errors": ["Against measurements on small molecules, ωB97M-V missed three of our five marks. Its reaction enthalpies are off by 7 kJ/mol on average (8%) in 27 cases with no transition metal, which passed, and by 20 (24%) in 14 with one, which missed. Its 16 rates of abstraction are off threefold on average, which passed. Its 12 other rates are off twentyfold, and their changes between like cases by 106%, which missed. The worst are its only two of transition metals: Ti(NMe2)4 with NH3 is ten million times too slow, for no known reason, and Fe(CO)4 with H2, which changes spin, 20,000 times too fast. Its 20 activation energies are off by 7 kJ/mol (42%), which missed. In that order CCSD(T), which lacks that Ti case, is off by 6%, 16%, elevenfold, eightfold and 21%. Four more cases have no calculated rate. Nearly all the rates are of silanes and germanes, and none is of Mo, W, Ru, Rh or Ir, nor of an exchange between centres, a silylation, an addition to an oxo or a transfer of O.", "In 47 random cases with a rate, most of them small, a separate search from other random starts gave one over ten times higher in 1 (2%), by 300,000 times, and over ten times lower in 2.", "DFT refines only the potential's lowest saddle for a stage, unless that fails. "], "molecules": {"GeH4": {"spin": "singlet", "reacting_bonds": ["Ge–H 1.53 Å, order 0.96"], "charges_e": ["Ge +0.24"], "dipole_D": 0.0, "symmetry_number": 12}, "O": {"spin": "triplet", "dipole_D": 0.0, "symmetry_number": 1}, "GeH3": {"spin": "doublet", "dipole_D": 0.02, "symmetry_number": 3}, "OH": {"spin": "doublet", "reacting_bonds": ["O–H 0.98 Å, order 0.99"], "charges_e": ["O -0.17"], "dipole_D": 1.75, "symmetry_number": 1}}, "reaction_enthalpy_at_298_K_kJ_mol": {"ωB97M-V": -75.1, "PW6B95-D3(BJ)": -71.1, "PBE0-D3(BJ)": -78.1, "r²SCAN-D4": -88.3, "CCSD(T)": -64.6, "range": "23.7 kJ/mol, 31% of their mean size", "signs": "agree"}, "of_which_zero_point_kJ_mol": -3.3, "reaction_entropy_at_298_K_J_mol_K": 35.1, "ωB97M-V_reaction_free_energy_at_1_bar_kJ_mol": {"100 °C": -88.2, "200 °C": -91.8, "300 °C": -95.4, "400 °C": -98.9}, "paths": [{"whole_spin": "triplet", "tries": 192, "path": "The lowest found. A lower one may exist.", "stages": [{"saddle_between": "the reactants' complex and the products' complex, by descents in DFT", "imaginary_mode_cm-1": "212i", "enthalpy_over_the_free_reactants_at_298_K_kJ_mol": {"ωB97M-V": -2.4, "PW6B95-D3(BJ)": -10.4, "PBE0-D3(BJ)": -13.2, "r²SCAN-D4": -22.7, "CCSD(T)": 11.4, "range": "34.1 kJ/mol, 284% of their mean size", "signs": "differ"}, "of_which_zero_point_kJ_mol": -4.1, "entropy_at_298_K_J_mol_K": -84.7, "parting": ["Ge–H 1.58 Å, order 0.79"], "forming": ["O–H 1.58 Å, order 0.18"], "charge_on_the_first_reactants_atoms_e": 0.08, "spin_on_them": 0.25, "structure_Å": "Ge 0.00 0.00 0.00; H 1.46 0.53 -0.30; H 0.01 -1.53 -0.14; H -0.37 0.41 1.43; H -0.96 0.63 -1.02; O 2.96 0.98 -0.49"}], "lowest_complexes_found": [{"what": "the reactants' complex", "enthalpy_over_the_free_reactants_at_298_K_kJ_mol": {"ωB97M-V": -2.0, "PW6B95-D3(BJ)": -3.0, "PBE0-D3(BJ)": -2.5, "r²SCAN-D4": -4.1, "range": "2.1 kJ/mol, of values near zero", "signs": "too near zero to tell"}, "entropy_at_298_K_J_mol_K": -57.7, "parting": ["Ge–H 1.54 Å, order 0.96"], "forming": ["O–H 2.82 Å, order 0.00"], "charge_on_the_first_reactants_atoms_e": -0.02, "spin_on_them": 0.03}]}], "rates": {"°C": [100, 200, 300, 400], "log10_rate_constant_cm3_per_molecule_and_s": {"ωB97M-V": [-10.6, -10.5, -10.5, -10.4], "PW6B95-D3(BJ)": [-9.6, -9.7, -9.8, -9.8], "PBE0-D3(BJ)": [-9.4, -9.5, -9.6, -9.7], "r²SCAN-D4": [-9.2, -9.2, -9.2, -9.3], "CCSD(T)": [-12.5, -12.0, -11.7, -11.4], "range": [3.3, 2.8, 2.5, 2.1]}, "ωB97M-V_log10_chance_per_collision": [-1.4, -1.4, -1.3, -1.3], "ωB97M-V_limited_at_300_°C_by": "a saddle", "ωB97M-V_tunnelling_factor_at_the_highest_saddle": [0.91, 0.93, 0.94, 0.94]}, "run_times": ["search over shapes, conformers and spins, with the learned potential OrbMol-v2, 3 runs (2 to 5 atoms): 9 to 11 s each on 4 vCPUs (Intel Xeon).", "ωB97X-D3(BJ) relaxations and vibrations, and single points in four functionals, in PySCF, 4 runs (1 to 5 atoms): 5 to 32 s each on 4 vCPUs (AMD EPYC).", "search for a reaction's path, with the learned potential OrbMol-v2, 2 runs (6 atoms): 90 to 109 s each on 16 vCPUs (AMD EPYC).", "ωB97X-D3(BJ) saddle search and vibrations, and single points in four functionals, in PySCF (6 atoms): 187 s on 4 vCPUs (AMD EPYC).", "ωB97X-D3(BJ) relaxation of a complex, its vibrations, and single points in four functionals, in PySCF (6 atoms): 106 s on 4 vCPUs (AMD EPYC).", "CCSD(T) in a triple-zeta basis, and MP2 in that and a quadruple-zeta one, in PySCF (6 atoms): 152 s on 8 vCPUs (Intel Xeon).", "CCSD(T) in a triple-zeta basis, and MP2 in that and a quadruple-zeta one, in PySCF, 4 runs (1 to 5 atoms): 5 to 65 s each on 4 vCPUs (AMD EPYC)."]}